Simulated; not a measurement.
{"reaction": "Pt(NH2)Cl(CO)2 + NH3 → Pt(NH2)2(CO)2 + HCl", "what": "Protolysis in the gas: the NH2 of NH3 takes the place of Cl on Pt, and that leaves with its H.", "about": "One reaction of two uncharged molecules in the gas. The first is a precursor for atomic layer or chemical vapour deposition, a fragment of one or the product of its earlier exchanges, and the other a co-reactant, etchant, by-product or radical that it may meet. Such reactions run where doses overlap, and are only analogues of those on a surface. The reaction was listed by rule, so the same pair may react faster in another way, and its molecules may never have been made. Each is taken as a monomer, though some, such as BH3 and many of Al's, dimerise. Formulas show which atoms are joined, and no multiple bonds.", "method": {"program": "PySCF 2.15.1, in Gaussian basis sets with density fitting. Elements beyond Kr have scalar-relativistic core potentials, and lighter ones no relativity.", "search": "The learned potential OrbMol-v2 searched each molecule's shapes, conformers and spins. It sought the path from random guesses with the bonds half made, and by drawing the free molecules together, and followed each saddle down on both sides. Isomers of one complex are taken to interconvert freely.", "structures": "The lowest few forms of each molecule and the lowest path's saddles were relaxed in ωB97X-D3(BJ), in def2-TZVP with def2-SVP on C and H. So were that path's intermediates, and the reactants' complex and the deepest one where the potential binds them by over 34 kJ/mol, in one whole spin. That functional also gave the harmonic vibrations (by finite differences), the dipoles, the Mayer bond orders and the Hirshfeld charges, whose free atoms are spherical, spin-restricted Hartree–Fock ones.", "energies": "Single points on those structures in def2-TZVPD, with no counterpoise correction. ωB97M-V is the main method, and each molecule has the spin that is lowest in it. Open shells are unrestricted, and so is a singlet saddle, pair's complex or molecule with a partly filled d shell, where ωB97X-D3(BJ) finds that lower. Those states were tested for stability only in that functional, from which the others start. The d⁰ molecules of Cr, Ru and Os were tested too, unless a doubt says otherwise, but are taken as open shells only where all four functionals prefer that by 8 kJ/mol or more, since exact exchange favours it. Other singlet molecules are restricted and untested. r²SCAN has no exact exchange, and usually puts barriers too low. Spin–orbit coupling is left out, but for the levels of free O, OH and halogen atoms, which are from separate first-order PBE0 runs in our DFT code.", "CCSD(T)": "On restricted Hartree–Fock orbitals with a frozen core, in def2-TZVPP, plus MP2's change on going to def2-QZVPP. It isn't extrapolated to a complete basis. Transition metals' outer s and p shells, and the d shells of Ga to Br and In to I, are correlated in these valence bases with no counterpoise correction, which overbinds their saddles and complexes (by up to 26 kJ/mol, or 39%, in a few tests in MP2).", "thermal_terms": "Ideal gases at 1 bar, of rigid rotors with unscaled harmonic vibrations, each in one conformer. The entropy of modes under about 100 cm⁻¹ is damped by Grimme's formula. All the methods share these terms.", "rates": "Transition-state theory from the free reactants over each saddle, with Eckart's tunnelling. That is in series with their meeting, as hard spheres 5 Å across, and with the products' parting, by detailed balance with such a meeting (or for a single product, with its falling apart at kT/h). They're forward rates, in the limit of high pressure, with any complex in a steady state. An error of 10 kJ/mol changes one eightfold at 300 °C. The shared entropies' error can be tenfold too, and isn't in the spread."}, "known_errors": ["Against measurements on small molecules, ωB97M-V missed three of our five marks. Its reaction enthalpies are off by 7 kJ/mol on average (8%) in 27 cases with no transition metal, which passed, and by 20 (24%) in 14 with one, which missed. Its 16 rates of abstraction are off threefold on average, which passed. Its 12 other rates are off twentyfold, and their changes between like cases by 106%, which missed. The worst are its only two of transition metals: Ti(NMe2)4 with NH3 is ten million times too slow, for no known reason, and Fe(CO)4 with H2, which changes spin, 20,000 times too fast. Its 20 activation energies are off by 7 kJ/mol (42%), which missed. In that order CCSD(T), which lacks that Ti case, is off by 6%, 16%, elevenfold, eightfold and 21%. Four more cases have no calculated rate. Nearly all the rates are of silanes and germanes, and none is of Mo, W, Ru, Rh or Ir, nor of an exchange between centres, a silylation, an addition to an oxo or a transfer of O.", "In 47 random cases with a rate, most of them small, a separate search from other random starts gave one over ten times higher in 1 (2%), by 300,000 times, and over ten times lower in 2.", "DFT refines only the potential's lowest saddle for a stage, unless that fails. "], "molecules": {"Pt(NH2)Cl(CO)2": {"spin": "singlet", "reacting_bonds": ["Pt–Cl 2.30 Å, order 0.78"], "charges_e": ["Pt +0.34"], "dipole_D": 4.24, "symmetry_number": 1}, "NH3": {"spin": "singlet", "reacting_bonds": ["H–N 1.01 Å, order 1.00"], "dipole_D": 1.7, "symmetry_number": 3}, "Pt(NH2)2(CO)2": {"spin": "singlet", "reacting_bonds": ["Pt–N 2.00 Å, order 0.88"], "charges_e": ["Pt +0.35"], "dipole_D": 2.11, "symmetry_number": 2}, "HCl": {"spin": "singlet", "reacting_bonds": ["H–Cl 1.28 Å, order 0.99"], "dipole_D": 1.26, "symmetry_number": 1}}, "reaction_enthalpy_at_298_K_kJ_mol": {"ωB97M-V": 92.5, "PW6B95-D3(BJ)": 93.9, "PBE0-D3(BJ)": 91.3, "r²SCAN-D4": 86.8, "CCSD(T)": 86.2, "range": "7.7 kJ/mol, 9% of their mean size", "signs": "agree"}, "of_which_zero_point_kJ_mol": -7.2, "reaction_entropy_at_298_K_J_mol_K": -10.0, "ωB97M-V_reaction_free_energy_at_1_bar_kJ_mol": {"100 °C": 96.1, "200 °C": 96.7, "300 °C": 97.2, "400 °C": 97.5}, "paths": [{"whole_spin": "singlet", "tries": 96, "path": "The lowest found. A lower one may exist.", "stages": [{"no_barrier": "On the potential the free products can fall together into the reactants' complex with no barrier. ωB97X-D3(BJ) single points at 21 places on that approach, from +1 to -135 kJ/mol over those molecules in their lowest spins, show none over 4 kJ/mol, though one between two of them wouldn't show, and that functional and basis tend to bind more than ωB97M-V does."}]}], "rates": {"no_saddle": "The methods enter only by the reaction's free energy, so their agreement says nothing of the rate's error.", "°C": [100, 200, 300, 400], "log10_rate_constant_cm3_per_molecule_and_s": {"ωB97M-V": [-22.9, -20.0, -18.2, -16.8], "PW6B95-D3(BJ)": [-23.1, -20.2, -18.3, -17.0], "PBE0-D3(BJ)": [-22.7, -19.9, -18.1, -16.8], "r²SCAN-D4": [-22.1, -19.4, -17.7, -16.4], "CCSD(T)": [-22.0, -19.3, -17.6, -16.4], "range": [1.1, 0.9, 0.7, 0.6]}, "ωB97M-V_log10_chance_per_collision": [-13.6, -10.8, -9.0, -7.7], "ωB97M-V_limited_at_300_°C_by": "the products' parting, so this is only a ceiling, and the need to line up can make the real rate far lower"}, "run_times": ["search over shapes, conformers and spins, with the learned potential OrbMol-v2, 4 runs (2 to 11 atoms): 10 to 49 s each on 4 vCPUs (AMD EPYC).", "ωB97X-D3(BJ) relaxations and vibrations, and single points in four functionals, in PySCF, 2 runs (9 to 11 atoms): 396 to 447 s each on 8 vCPUs (AMD EPYC).", "ωB97X-D3(BJ) relaxations and vibrations, and single points in four functionals, in PySCF, 2 runs (2 to 4 atoms): 8 to 16 s each on 4 vCPUs (AMD EPYC).", "search for a reaction's path, with the learned potential OrbMol-v2 (13 atoms): 479 s on 16 vCPUs (Intel Xeon).", "ωB97X-D3(BJ) single points along a path, in PySCF (13 atoms): 475 s on 8 vCPUs (AMD EPYC).", "CCSD(T) in a triple-zeta basis, and MP2 in that and a quadruple-zeta one, in PySCF, 2 runs (9 to 11 atoms): 982 to 996 s each on 16 vCPUs (AMD EPYC).", "CCSD(T) in a triple-zeta basis, and MP2 in that and a quadruple-zeta one, in PySCF, 2 runs (2 to 4 atoms): 4 to 8 s each on 4 vCPUs (AMD EPYC)."]}